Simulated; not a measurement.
{"formula": "BiPS4", "space_group": "P2_1/c", "property": "band gap", "method": {"name": "HSE06, without phonons or spin–orbit coupling, but for the values that name the coupling", "program": "dft", "known_error": "In our tests on 56 compounds of Tl, Pb or Bi, HSE06 without spin–orbit coupling missed the measured gap by 0.5 eV on average, and was usually too wide."}, "notes": ["HSE06's band edges were sought on its k-mesh, at points where the ground state's bands lie at or near their edges, and where its own levels pointed to a narrower gap. So a place that symmetry doesn't fix is usually taken from those bands, and is only rough.", "The change that spin–orbit coupling makes to the gap is from HSE06 made self-consistent with it.", "In our tests on 16 gaps under 4 eV, HSE06 with the coupling was 0.2 eV narrower than measured on average, and it can be 1 eV narrower in an ionic crystal.", "Coordinates of k are in the reciprocal axes of the conventional cell."], "values": {"band_gap_eV": 2.75, "gap_type": "indirect", "valence_top_at": "near k = (0.34, 0, −0.04)", "conduction_bottom_at": "Γ", "least_direct_gap_eV": 2.81, "least_direct_gap_at": "near k = (0.23, 0, 0.03)", "band_gap_with_spin_orbit_eV": 2.32, "least_direct_gap_with_spin_orbit_eV": 2.38}, "structure": {"cell": {"a": 8.326, "b": 6.604, "c": 12.857, "beta": 122.56}, "sites": [["Bi", "4e", 0.0737, 0.1712, 0.1687], ["P", "4e", 0.2091, 0.2298, 0.4642], ["S", "4e", 0.0749, 0.7431, 0.5904], ["S", "4e", 0.2475, 0.5354, 0.8965], ["S", "4e", 0.2637, 0.0502, 0.8746], ["S", "4e", 0.3805, 0.2534, 0.1498]], "relaxed_in": "r²SCAN+rVV10", "starting_structure": "a guess, made by putting other elements into another crystal's structure, and relaxing or resizing it with learned potentials"}, "ground_state": {"method": "r²SCAN+rVV10", "program": "dft", "energy_above_hull_meV_per_atom": 0, "band_gap_eV": 2.23, "band_gap_with_spin_orbit_eV": 1.84, "magnetic_order": "none"}, "notes_on_the_results": {"notes": ["At their nearest, the two edges' k-points lie 0.30 Å⁻¹ apart."]}, "run_times": {"this_property": ["HSE06 single point with band energies (24 atoms, 18 k-points, bands at 10 k-points): 41 s on 32 vCPUs (AMD EPYC).", "HSE06 single point with band energies (24 atoms, 8 k-points, bands at 4 k-points): 38 s on 16 vCPUs (AMD EPYC).", "HSE06+SOC single point with band energies (24 atoms, 8 k-points, bands at 4 k-points): 2.9 min on 32 vCPUs (AMD EPYC).", "Together these used 2.1 vCPU-hours."]}}